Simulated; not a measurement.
{"formula": "FrAuS2", "space_group": "Cmcm", "property": "orbital make-up of the electronic states", "method": {"name": "r²SCAN+rVV10, with Löwdin's projections of the states", "program": "our DFT code", "known_error": "In our tests on 61 crystals, our DFT code and VASP agreed within 0.05 eV on a centre and 1 point on a share nine times in ten, but another choice of orbitals often changes a share by 10 to 60% of itself, and typically moves a centre by 0.1 eV, or by 0.3 for an early metal's d and 0.7 for a metal's p."}, "notes": ["Our DFT code projects the states on free atoms' orbitals, made orthogonal by Löwdin's method, and our own script averages over energy, so counts and shares are approximate.", "A shell's centre is the mean energy of the middle 80% of its filled states, over all its element's atoms, and its marks are the means around their 10% and 90% points. Its count includes its share of the bonds, so a formally empty shell has one too.", "Energies are from the valence-band top, and states are counted down to −12 eV, or −17 for S 3p. A shell may have gaps between its marks, so its centre is a mean and needn't be a level. Weight in a distant band can pull a mark far out, and the centre too.", "The shares of the highest filled and the lowest empty state are means over any states that are degenerate with them. Those within 0.3 eV can differ, since a flatter band nearby can outweigh that state.", "The rest of the states lies in shells that aren't named, such as most elements' outer s, or in no orbital, as between the atoms. Most metals' empty p shells aren't projected on, so their neighbours' counts and shares take in part of that weight.", "These states are calculated without spin–orbit coupling, which would split Au 5d.", "The remaining notes are on the crystal's structure and ground state.", "Nearly all the compounds of Fr from which the hull is built are copies of like elements' compounds, so a missing competing phase is likelier than usual.", "The gap in r²SCAN+rVV10 is typically 20 to 30% too narrow, by our tests."], "structure": {"cell": {"a": 6.309, "b": 13.796, "c": 7.014}, "sites": [["Fr", "4c", 0, 0.1636, 0.25], ["Au", "4c", 0, 0.4983, 0.25], ["S", "8f", 0, 0.3861, 0.5024]], "relaxed_in": "r²SCAN+rVV10", "starting_structure": "a guess, made by putting other elements into another crystal's structure, with its cell estimated from like compounds, by learned potentials and a fit to DFT's volumes"}, "values": {"filled_shells": {"Au 5d": {"electrons_per_atom": 9.1, "centre_eV": -4.43, "lower_mark_eV": -6.1, "upper_mark_eV": -2.3}, "S 3p": {"electrons_per_atom": 4.8, "centre_eV": -2.19, "lower_mark_eV": -5.8, "upper_mark_eV": -0.4}}, "shares_within_0.3_eV_of_the_valence_band_top_percent": {"S 3p": 81, "Au 5d": 16, "the rest": 3}, "shares_within_0.3_eV_of_the_conduction_band_bottom_percent": {"S 3p": 62, "Au 5d": 24, "the rest": 13}, "shares_of_the_highest_filled_state_percent": {"S 3p": 81, "Au 5d": 17, "the rest": 2}, "shares_of_the_lowest_empty_state_percent": {"S 3p": 56, "Au 5d": 24, "the rest": 20}}, "ground_state": {"method": "r²SCAN+rVV10", "program": "our DFT code", "energy_above_hull_meV_per_atom": 39, "magnetic_order": "none"}, "run_times": {"this_property": ["Our DFT code, r²SCAN+rVV10 single point with density of states (8 atoms, 100 k-points, 800-point k-mesh for the density of states): 32 s on 16 vCPUs (Intel Xeon)."]}}